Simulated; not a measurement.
{"formula": "Sr2PN3", "space_group": "Cmcm", "property": "band gap", "method": {"name": "HSE06, without phonons or spin–orbit coupling, but for the values that name the coupling", "program": "dft", "known_error": "In our tests on 150 semiconductors to which it gave 1 to 4 eV, HSE06 missed the measured gap by 0.3 eV on average, and was up to about 1 eV too narrow in ionic ones."}, "notes": ["Coordinates of k are in the reciprocal axes of the conventional cell."], "caution": "The crystal's structure or ground state is in some doubt; see the notes after the results.", "structure": {"cell": {"a": 11.311, "b": 5.995, "c": 5.348}, "sites": [["Sr", "8g", 0.149, 0.2711, 0.25], ["P", "4c", 0, 0.8291, 0.25], ["N", "4a", 0, 0, 0], ["N", "8g", 0.1256, 0.697, 0.25]], "relaxed_in": "r²SCAN", "starting_structure": "a guess, made by putting other elements into another crystal's structure, and relaxing or resizing it with learned potentials"}, "values": {"band_gap_eV": 2.83, "gap_type": "indirect", "valence_top_at": "zone-boundary point k = (0.5, 0.5, 0)", "conduction_bottom_at": "Γ", "least_direct_gap_eV": 3.07, "least_direct_gap_at": "Γ", "band_gap_with_spin_orbit_eV": 2.83}, "ground_state": {"method": "r²SCAN", "program": "dft", "energy_above_hull_meV_per_atom": 96, "band_gap_eV": 2.07, "magnetic_order": "none"}, "notes_on_the_results": {"notes": ["Spin–orbit coupling doesn't change the gap in r²SCAN on this structure, and so is taken not to change HSE06's.", "The remaining notes are on the crystal's structure and ground state.", "The crystal lies 96 meV per atom above another structure of this formula, one built by analogy with a form of Ca₂PN₃, in space group Cmce."]}, "run_times": {"this_property": ["HSE06 single point with band energies (12 atoms, 48 k-points, bands at 4 k-points): 20 s on 16 vCPUs (Intel Xeon).", "r²SCAN+SOC single point with band energies (12 atoms, 48 k-points, with a search for the band edges over many further k-points): 13 s on 16 vCPUs (AMD EPYC).", "Together these used 8.8 vCPU-minutes.", "Of these, the runs added for a study of the band edges with spin–orbit coupling (methods run: r²SCAN+SOC) used 3.5 vCPU-minutes.", "A calculation may also rest on runs that weren't added for it."]}}